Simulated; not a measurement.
{"material": "P6/mmm ZrB₂(0001) on P2₁/m V₂O₅(001)", "family": "metals on semiconductors and insulators", "design": {"substrate": "V2O5", "film": "ZrB2", "fit": 1}, "method": "One abrupt interface between two stoichiometric slabs in vacuum, at 0 K, with the film strained to the substrate. Indices are on the axes of each space group's standard setting. Each crystal was relaxed beforehand in r²SCAN+rVV10 in VASP. The learned potential PET-MAD ranked its faces and endings, and with D3 chose the arrangement, and but for magnetic metals and some other magnets set the film's thinning and inner displacements and each slab's far face, which DFT holds as they are. r²SCAN+rVV10 in our DFT code (PAW, 480 eV, dipole correction) relaxed up to 6 Å on each side of the interface, and the same atoms of each slab alone, for up to three pairs of endings. The values are those of the pair with the highest work of separation less the cost of its two cuts, which is the potential's less what the bare slabs gain in DFT. Band edges are those of the unstrained bulk crystals in HSE06, plus any spin–orbit shift from r²SCAN in VASP, lined up by the atoms' potentials in each slab's middle, and followed to the interface along any field there.", "check_against_measurements": {"summary": "The barriers were compared with published measurements on 249 pairs, whatever face was measured and with a pair's two barriers related by its measured gap, and were 0.45 eV off for electrons and 0.53 for holes (root mean square), with the largest misses on wide gaps. Their differences between two substrates under one metal beat predicting none, though for electrons only narrowly without the gaps of over 5 eV, but those between two metals on one substrate didn't: they were 0.44 eV off against 0.38, though 70% of those measured at 0.2 eV or more had the right sign. The works were compared with those of 62 pairs, mostly from liquid drops on ceramics or glass and then raised by 28% (the median by which the solid metals' calculated surface energies exceed their liquids' measured surface tensions), and were 0.76 J/m² too high on average, most of all on nitrides, SiC and diamond, and their differences were worse than predicting none (1.04 against 0.54 J/m²). The dipole is unchecked. Where two metals' barriers were calculated to differ by 0.65 eV or more, the measured difference was typically a third of that, so a ranking of metals is the calculation's, and may not hold in real contacts. The 25 electron barriers that were calculated at 0.6 eV or less, with 1.5 eV or more for holes, were 0.5 eV too low on average. About a fifth of the library was added after this comparison: most of its magnets, ordered alloys and semimetals, every crystal of over 24 atoms, and those with Pr, Nd or a noble gas. Eleven electron barriers with those metals, seven of them Cr's, were then 0.77 eV off, or 0.43 without Cr on BN, which was 2.2 eV too low. Three more were stopped unfinished.", "properties": {"electron barrier": {"bar": "missed, with an error in a change of substrate of 0.63 eV, against a bar of 0.40 and 1.31 for predicting no change", "least_change_taken_as_resolved": "0.65 eV"}, "hole barrier": {"bar": "missed, with an error in a change of substrate of 0.80 eV, against a bar of 0.40 and 1.71 for predicting no change", "least_change_taken_as_resolved": "0.8 eV"}}, "failed": {"a barrier's change between two metals on one substrate": "an error of 0.44 eV, against a bar of 0.40 and 0.38 for predicting no change", "work of separation": "an error in a change of 1.04 J/m², against a bar of 0.45 and 0.54 for predicting no change"}}, "known_limit": "Against measurements of liquid metals on crystals with a gap, this method's works of separation did worse than predicting no change. They are those of ideal, clean faces, and can be many times the measured ones, above all on diamond, SiC and nitrides.", "warnings": ["Nothing tests how far the two crystals would react in time, or whether this interface could be grown. Other faces, endings or oxygen contents can give very different values."], "caution": "Some of these results are doubtful; see the notes after them.", "substrate": {"formula": "V2O5", "space_group": "P2_1/m", "lattice_lengths_A": [6.248, 3.549, 6.996], "face": "(001)", "cells_in_the_ending": 1, "outer_planes_before_relaxing": "O, VO at 1.5 Å, O₂ at 2.2 Å, V at 2.8 Å", "on_the_relaxed_bare_face": "each element's outermost atom lies at a depth of 0.0 Å for O and 1.5 Å for V", "hse06_gap_eV": 2.83, "r2scan_rvv10_gap_without_spin_orbit_coupling_eV": 1.75, "spin_orbit_coupling_included": false, "bare_ionisation_energy_eV": 9.77, "bare_electron_affinity_eV": 6.94}, "film": {"formula": "ZrB2", "space_group": "P6/mmm", "lattice_lengths_A": [3.165, 3.165, 3.547], "face": "(0001)", "cells_in_the_ending": 1, "outer_planes_before_relaxing": "Zr, B₂ at 1.8 Å", "on_the_relaxed_bare_face": "each element's outermost atom lies at a depth of 0.0 Å for Zr and 1.7 Å for B", "note": "The lattice lengths are the unstrained crystal's, and the bare levels the strained film's.", "bare_work_function_eV": 4.76}, "fit": "8 cells of ZrB₂(0001) on 3 of V₂O₅(001), with [11-20] along [100], in 66.5 Å² and 222 atoms; the film is strained by −1.3% and −2.9% in the plane and +1.5% along its normal", "values": {"electron_barrier_eV": 0.23, "hole_barrier_eV": 2.6, "work_of_separation_J_per_m2": 4.77, "shortest_distance_across_A": 2.05, "interface_dipole_eV": -2.41}, "standard_errors": {"electron_barrier_eV": 0.2, "hole_barrier_eV": 0.2, "interface_dipole_eV": 0.2}, "definitions": {"electron_barrier_eV": "The substrate's conduction edge less the Fermi level.", "hole_barrier_eV": "The Fermi level less the substrate's valence edge.", "work_of_separation_J_per_m2": "The energy to part the interface into two relaxed slabs, with the film still strained.", "shortest_distance_across_A": "The shortest distance between an atom of the substrate and one of the film.", "interface_dipole_eV": "How far joining raises the film's levels against the substrate's, from where a common vacuum level puts them.", "standard_errors": "Rough allowances for tied endings, a field in a slab, charge in r²SCAN's bands or a semimetal's gap on the k-mesh. They aren't statistical, and leave out the method's own error."}, "search": ["the learned potential PET-MAD, with D3's dispersion, relaxed 32 placings of 2 pairs of endings, and has a work of separation of 4.83 J/m² for this one", "V₂O₅ ends, before relaxing and in one cell of its face, in O, VO at 1.5 Å, O₂ at 2.2 Å, V at 2.8 Å", "ZrB₂ ends, before relaxing and in one cell of its face, in Zr, B₂ at 1.8 Å"], "other_endings": [], "bonding": "shortest distance across 2.05 Å (Zr–O, the film's atom first); contacts within 1.17 times their covalent radii and 0.7 Å of both atoms' shortest: Zr–O 31.6 per nm² at 2.05–2.71 Å", "structure": {"cell_A": [[0.0, 6.248, 0.0], [-10.647, 0.0, 0.0], [0.0, 0.0, 48.0]], "symbols": "O O V O O V O O V O O V O O O O V O O V O O V O O V O O O O V O O V O O V O O V O O O O V O O V O O V O O V O O O O V O O V O O V O O V O O O O V O O V O O V O O V O O O O V O O V O O V O O V O O O O V O O V O O V O O V O O O O V O O V O O V O O V O O B B Zr B B Zr B B Zr B B Zr B B Zr B B Zr B B Zr B B Zr B B Zr B B Zr B B Zr B B Zr B B Zr B B Zr B B Zr B B Zr B B Zr B B Zr B B Zr B B Zr B B Zr B B Zr B B Zr B B Zr B B Zr B B Zr B B Zr B B Zr B B Zr B B Zr B B Zr B B Zr", "substrate_atoms": 126, "positions_from_the_learned_potential_A": [[-4.43, 1.88, 6.71], [-4.44, 5.88, 8.09], [-4.43, 1.48, 8.22], [-6.21, 1.51, 8.83], [-4.44, 3.38, 8.96], [-4.44, 4.91, 9.51], [-6.21, 5.21, 9.98], [-4.44, 0.82, 10.46], [-6.21, 1.13, 10.9], [-6.21, 2.66, 11.43], [-4.44, 4.53, 11.6], [-6.21, 4.57, 12.21], [-6.21, 0.15, 12.33], [-4.44, 1.95, 13.7], [-6.21, 4.15, 13.71], [-4.44, 5.95, 15.09], [-4.44, 1.55, 15.23], [-6.21, 1.56, 15.83], [-4.44, 3.43, 15.98], [-4.44, 4.97, 16.51], [-6.21, 5.29, 16.99], [-4.44, 0.85, 17.43], [-6.21, 1.16, 17.9], [-6.21, 2.71, 18.43], [-4.44, 4.58, 18.59], [-6.21, 4.58, 19.19], [-6.21, 0.19, 19.33], [-4.44, 1.99, 20.7], [-6.21, 4.18, 20.71], [-4.53, 6.03, 22.33], [-4.46, 1.67, 22.22], [-6.25, 1.57, 22.99], [-4.47, 3.42, 23.05], [-4.5, 4.96, 23.65], [-6.33, 5.27, 24.24], [-4.48, 0.89, 24.89], [-6.24, 1.15, 24.79], [-6.46, 2.77, 25.44], [-4.52, 4.65, 25.67], [-6.36, 4.38, 25.98], [-5.86, 1.06, 27.63], [-5.73, 4.24, 27.75], [-0.88, 1.88, 6.71], [-0.89, 5.88, 8.09], [-0.89, 1.48, 8.22], [-2.66, 1.51, 8.83], [-0.89, 3.38, 8.96], [-0.89, 4.91, 9.51], [-2.66, 5.21, 9.98], [-0.89, 0.82, 10.46], [-2.67, 1.13, 10.9], [-2.66, 2.66, 11.43], [-0.89, 4.53, 11.6], [-2.66, 4.57, 12.21], [-2.66, 0.15, 12.33], [-0.89, 1.95, 13.7], [-2.66, 4.15, 13.71], [-0.89, 5.95, 15.09], [-0.89, 1.55, 15.23], [-2.66, 1.56, 15.83], [-0.89, 3.43, 15.98], [-0.89, 4.97, 16.51], [-2.66, 5.29, 16.99], [-0.89, 0.85, 17.43], [-2.66, 1.16, 17.9], [-2.66, 2.71, 18.43], [-0.89, 4.58, 18.59], [-2.66, 4.58, 19.19], [-2.66, 0.19, 19.33], [-0.89, 1.99, 20.7], [-2.66, 4.18, 20.71], [-0.81, 6.02, 22.34], [-0.88, 1.66, 22.22], [-2.67, 1.53, 22.88], [-0.86, 3.41, 23.04], [-0.83, 4.94, 23.65], [-2.66, 5.34, 24.14], [-0.84, 0.89, 24.87], [-2.65, 1.08, 24.69], [-2.71, 2.72, 25.32], [-0.87, 4.53, 25.65], [-2.7, 4.32, 25.78], [-2.42, 1.12, 27.67], [-2.45, 4.3, 27.66], [-7.98, 1.88, 6.71], [-7.99, 5.88, 8.09], [-7.98, 1.48, 8.22], [-9.76, 1.51, 8.83], [-7.99, 3.38, 8.96], [-7.99, 4.91, 9.51], [-9.76, 5.21, 9.98], [-7.99, 0.82, 10.46], [-9.76, 1.13, 10.9], [-9.76, 2.66, 11.43], [-7.99, 4.53, 11.6], [-9.76, 4.57, 12.21], [-9.76, 0.15, 12.33], [-7.99, 1.95, 13.7], [-9.76, 4.15, 13.71], [-7.99, 5.95, 15.09], [-7.99, 1.55, 15.23], [-9.76, 1.56, 15.83], [-7.99, 3.43, 15.98], [-7.99, 4.97, 16.51], [-9.76, 5.29, 16.99], [-7.99, 0.85, 17.43], [-9.76, 1.16, 17.9], [-9.76, 2.71, 18.43], [-7.99, 4.58, 18.59], [-9.76, 4.58, 19.19], [-9.76, 0.19, 19.33], [-7.99, 1.99, 20.7], [-9.76, 4.18, 20.71], [-7.99, 6.07, 22.19], [-7.97, 1.76, 22.22], [-9.72, 1.56, 22.92], [-7.99, 3.49, 22.98], [-8.02, 5.07, 23.49], [-9.68, 5.27, 24.31], [-7.99, 0.6, 25.02], [-9.72, 1.13, 24.69], [-9.48, 2.73, 25.28], [-8.05, 4.53, 27.1], [-9.79, 4.23, 26.12], [-10.3, 5.84, 27.61], [-10.36, 2.88, 27.63], [-5.01, 5.83, 41.29], [-5.9, 1.14, 41.29], [-6.79, 5.83, 39.6], [-5.01, 5.83, 37.8], [-5.9, 1.15, 37.8], [-6.79, 5.84, 36.01], [-5.01, 5.84, 34.21], [-5.9, 1.15, 34.21], [-6.8, 5.84, 32.41], [-5.03, 5.84, 30.63], [-5.92, 1.14, 30.66], [-6.79, 5.81, 28.87], [-2.35, 4.27, 41.29], [-3.24, 5.83, 41.29], [-4.13, 4.27, 39.6], [-2.35, 4.27, 37.8], [-3.24, 5.83, 37.8], [-4.13, 4.27, 36.01], [-2.35, 4.27, 34.21], [-3.24, 5.84, 34.21], [-4.13, 4.27, 32.41], [-2.33, 4.27, 30.67], [-3.23, 5.85, 30.62], [-4.11, 4.26, 29.0], [-5.01, 2.71, 41.29], [-5.9, 4.27, 41.29], [-6.79, 2.71, 39.6], [-5.01, 2.71, 37.8], [-5.9, 4.27, 37.8], [-6.79, 2.71, 36.01], [-5.01, 2.71, 34.21], [-5.9, 4.27, 34.21], [-6.8, 2.71, 32.42], [-5.03, 2.69, 30.63], [-5.92, 4.26, 30.68], [-6.76, 2.68, 28.85], [-2.35, 1.15, 41.29], [-3.24, 2.71, 41.29], [-4.13, 1.15, 39.6], [-2.35, 1.15, 37.8], [-3.24, 2.71, 37.8], [-4.13, 1.15, 36.01], [-2.35, 1.15, 34.21], [-3.24, 2.71, 34.21], [-4.13, 1.15, 32.42], [-2.34, 1.15, 30.66], [-3.24, 2.69, 30.62], [-4.14, 1.13, 28.81], [-10.34, 5.83, 41.29], [-0.58, 1.14, 41.29], [-1.46, 5.83, 39.6], [-10.34, 5.83, 37.8], [-0.58, 1.15, 37.8], [-1.46, 5.84, 36.01], [-10.34, 5.84, 34.21], [-0.58, 1.15, 34.21], [-1.46, 5.84, 32.42], [-10.33, 5.85, 30.65], [-0.57, 1.16, 30.61], [-1.45, 5.85, 28.86], [-7.67, 4.27, 41.29], [-8.57, 5.83, 41.29], [-9.45, 4.27, 39.6], [-7.67, 4.27, 37.8], [-8.56, 5.83, 37.8], [-9.45, 4.27, 36.01], [-7.67, 4.27, 34.21], [-8.56, 5.84, 34.21], [-9.45, 4.28, 32.41], [-7.68, 4.27, 30.63], [-8.56, 5.85, 30.62], [-9.42, 4.31, 28.91], [-10.34, 2.71, 41.29], [-0.58, 4.27, 41.29], [-1.46, 2.71, 39.6], [-10.34, 2.71, 37.8], [-0.58, 4.27, 37.8], [-1.46, 2.71, 36.01], [-10.34, 2.71, 34.21], [-0.58, 4.27, 34.21], [-1.46, 2.71, 32.42], [-10.33, 2.71, 30.65], [-0.57, 4.28, 30.61], [-1.46, 2.71, 28.86], [-7.67, 1.15, 41.29], [-8.57, 2.71, 41.29], [-9.45, 1.15, 39.6], [-7.67, 1.15, 37.8], [-8.56, 2.71, 37.8], [-9.45, 1.15, 36.01], [-7.67, 1.15, 34.21], [-8.56, 2.71, 34.21], [-9.45, 1.15, 32.41], [-7.69, 1.15, 30.62], [-8.56, 2.71, 30.62], [-9.51, 1.18, 28.81]], "relaxed_positions_A": [[-4.43, 1.88, 6.71], [-4.44, 5.88, 8.09], [-4.43, 1.48, 8.22], [-6.21, 1.51, 8.83], [-4.44, 3.38, 8.96], [-4.44, 4.91, 9.51], [-6.21, 5.21, 9.98], [-4.44, 0.82, 10.46], [-6.21, 1.13, 10.9], [-6.21, 2.66, 11.43], [-4.44, 4.53, 11.6], [-6.21, 4.57, 12.21], [-6.21, 0.15, 12.33], [-4.44, 1.95, 13.7], [-6.21, 4.15, 13.71], [-4.44, 5.95, 15.09], [-4.44, 1.55, 15.23], [-6.21, 1.56, 15.83], [-4.44, 3.43, 15.98], [-4.44, 4.97, 16.51], [-6.21, 5.29, 16.99], [-4.44, 0.85, 17.43], [-6.21, 1.16, 17.9], [-6.21, 2.71, 18.43], [-4.44, 4.58, 18.59], [-6.21, 4.58, 19.19], [-6.21, 0.19, 19.33], [-4.44, 1.99, 20.7], [-6.21, 4.18, 20.71], [-4.5, 6.03, 22.34], [-4.46, 1.7, 22.23], [-6.25, 1.51, 23.0], [-4.47, 3.42, 23.03], [-4.49, 4.97, 23.64], [-6.3, 5.18, 24.26], [-4.46, 0.79, 24.9], [-6.24, 1.11, 24.78], [-6.43, 2.74, 25.49], [-4.5, 4.56, 25.7], [-6.41, 4.34, 26.0], [-5.9, 1.12, 27.72], [-5.75, 4.3, 27.79], [-0.88, 1.88, 6.71], [-0.89, 5.88, 8.09], [-0.89, 1.48, 8.22], [-2.66, 1.51, 8.83], [-0.89, 3.38, 8.96], [-0.89, 4.91, 9.51], [-2.66, 5.21, 9.98], [-0.89, 0.82, 10.46], [-2.67, 1.13, 10.9], [-2.66, 2.66, 11.43], [-0.89, 4.53, 11.6], [-2.66, 4.57, 12.21], [-2.66, 0.15, 12.33], [-0.89, 1.95, 13.7], [-2.66, 4.15, 13.71], [-0.89, 5.95, 15.09], [-0.89, 1.55, 15.23], [-2.66, 1.56, 15.83], [-0.89, 3.43, 15.98], [-0.89, 4.97, 16.51], [-2.66, 5.29, 16.99], [-0.89, 0.85, 17.43], [-2.66, 1.16, 17.9], [-2.66, 2.71, 18.43], [-0.89, 4.58, 18.59], [-2.66, 4.58, 19.19], [-2.66, 0.19, 19.33], [-0.89, 1.99, 20.7], [-2.66, 4.18, 20.71], [-0.82, 6.01, 22.37], [-0.87, 1.68, 22.22], [-2.67, 1.48, 22.91], [-0.86, 3.4, 23.03], [-0.82, 4.94, 23.67], [-2.66, 5.24, 24.2], [-0.85, 0.79, 24.89], [-2.66, 1.06, 24.68], [-2.73, 2.65, 25.41], [-0.88, 4.44, 25.66], [-2.71, 4.26, 25.85], [-2.44, 1.14, 27.73], [-2.48, 4.34, 27.7], [-7.98, 1.88, 6.71], [-7.99, 5.88, 8.09], [-7.98, 1.48, 8.22], [-9.76, 1.51, 8.83], [-7.99, 3.38, 8.96], [-7.99, 4.91, 9.51], [-9.76, 5.21, 9.98], [-7.99, 0.82, 10.46], [-9.76, 1.13, 10.9], [-9.76, 2.66, 11.43], [-7.99, 4.53, 11.6], [-9.76, 4.57, 12.21], [-9.76, 0.15, 12.33], [-7.99, 1.95, 13.7], [-9.76, 4.15, 13.71], [-7.99, 5.95, 15.09], [-7.99, 1.55, 15.23], [-9.76, 1.56, 15.83], [-7.99, 3.43, 15.98], [-7.99, 4.97, 16.51], [-9.76, 5.29, 16.99], [-7.99, 0.85, 17.43], [-9.76, 1.16, 17.9], [-9.76, 2.71, 18.43], [-7.99, 4.58, 18.59], [-9.76, 4.58, 19.19], [-9.76, 0.19, 19.33], [-7.99, 1.99, 20.7], [-9.76, 4.18, 20.71], [-8.0, 6.06, 22.25], [-7.98, 1.71, 22.22], [-9.73, 1.5, 22.94], [-8.0, 3.44, 22.99], [-8.01, 5.0, 23.55], [-9.69, 5.18, 24.37], [-7.97, 0.57, 25.03], [-9.72, 1.07, 24.71], [-9.49, 2.68, 25.32], [-8.07, 4.36, 27.18], [-9.74, 4.19, 26.13], [-10.29, 5.86, 27.64], [-10.35, 2.89, 27.69], [-5.03, 5.86, 41.37], [-5.92, 1.17, 41.37], [-6.81, 5.86, 39.69], [-5.03, 5.86, 37.88], [-5.92, 1.18, 37.88], [-6.81, 5.87, 36.09], [-5.03, 5.87, 34.29], [-5.92, 1.18, 34.29], [-6.81, 5.87, 32.5], [-5.05, 5.87, 30.7], [-5.94, 1.18, 30.72], [-6.8, 5.85, 28.96], [-2.37, 4.3, 41.37], [-3.26, 5.86, 41.37], [-4.14, 4.3, 39.69], [-2.37, 4.3, 37.88], [-3.26, 5.86, 37.88], [-4.14, 4.3, 36.09], [-2.37, 4.3, 34.29], [-3.26, 5.87, 34.29], [-4.14, 4.3, 32.5], [-2.35, 4.3, 30.73], [-3.25, 5.87, 30.68], [-4.13, 4.3, 29.05], [-5.03, 2.74, 41.37], [-5.92, 4.3, 41.37], [-6.81, 2.74, 39.69], [-5.03, 2.74, 37.88], [-5.92, 4.3, 37.88], [-6.81, 2.74, 36.09], [-5.03, 2.74, 34.29], [-5.92, 4.3, 34.29], [-6.81, 2.74, 32.5], [-5.05, 2.73, 30.7], [-5.95, 4.3, 30.75], [-6.79, 2.74, 28.93], [-2.37, 1.18, 41.37], [-3.26, 2.74, 41.37], [-4.14, 1.18, 39.69], [-2.37, 1.18, 37.88], [-3.26, 2.74, 37.88], [-4.14, 1.18, 36.09], [-2.37, 1.18, 34.29], [-3.26, 2.74, 34.29], [-4.14, 1.18, 32.51], [-2.36, 1.18, 30.72], [-3.25, 2.73, 30.69], [-4.15, 1.17, 28.85], [-10.35, 5.86, 41.37], [-0.6, 1.17, 41.37], [-1.48, 5.86, 39.69], [-10.35, 5.86, 37.88], [-0.6, 1.18, 37.88], [-1.48, 5.87, 36.09], [-10.35, 5.87, 34.29], [-0.6, 1.18, 34.29], [-1.48, 5.87, 32.5], [-10.34, 5.88, 30.72], [-0.58, 1.19, 30.69], [-1.46, 5.88, 28.92], [-7.69, 4.3, 41.37], [-8.58, 5.86, 41.37], [-9.47, 4.3, 39.69], [-7.69, 4.3, 37.88], [-8.58, 5.86, 37.88], [-9.47, 4.3, 36.09], [-7.69, 4.3, 34.29], [-8.58, 5.87, 34.29], [-9.47, 4.31, 32.5], [-7.7, 4.3, 30.7], [-8.58, 5.88, 30.7], [-9.44, 4.33, 28.98], [-10.35, 2.74, 41.37], [-0.6, 4.3, 41.37], [-1.48, 2.74, 39.69], [-10.35, 2.74, 37.88], [-0.6, 4.3, 37.88], [-1.48, 2.74, 36.09], [-10.35, 2.74, 34.29], [-0.6, 4.3, 34.29], [-1.48, 2.74, 32.51], [-10.35, 2.74, 30.72], [-0.58, 4.31, 30.68], [-1.47, 2.73, 28.93], [-7.69, 1.18, 41.37], [-8.58, 2.74, 41.37], [-9.47, 1.18, 39.69], [-7.69, 1.18, 37.88], [-8.58, 2.74, 37.88], [-9.47, 1.18, 36.09], [-7.69, 1.18, 34.29], [-8.58, 2.74, 34.29], [-9.47, 1.18, 32.5], [-7.7, 1.18, 30.69], [-8.58, 2.74, 30.69], [-9.53, 1.19, 28.89]], "largest_force_eV_per_A": 0.047}, "notes_on_the_results": {"warnings": ["The Fermi level has reached r²SCAN's own conduction band, whose carriers hold it back, so the barriers are less sure. The edges are read just behind the relaxed atoms.", "The joined cell has rearranged, moving an atom of O in V₂O₅ by 1.7 Å, and another search could end elsewhere.", "The crystals have begun to react or mix, and the values include that. These atoms have lost at least half of their shortest bonds to their own crystal, and are bonded to the other: 4 O of V₂O₅ (from V to Zr)."]}, "run_times": ["structure search with the learned potential PET-MAD and D3 (222 atoms): 484 s on 16 vCPUs (AMD EPYC).", "r²SCAN+rVV10 potentials and edges of a bulk crystal in our DFT code (14 atoms): 6 s on 16 vCPUs (AMD EPYC).", "HSE06 band edges of a bulk crystal in our DFT code (14 atoms): 11 s on 16 vCPUs (AMD EPYC).", "r²SCAN+rVV10 relaxation of a slab in our DFT code, 3 runs (96 to 222 atoms): 82 to 1,840 s each on 16 vCPUs (AMD EPYC, Intel Xeon).", "r²SCAN+rVV10 single point of a slab in our DFT code (222 atoms): 287 s on 60 vCPUs (AMD EPYC).", "r²SCAN+rVV10 single point of a slab in our DFT code, 2 runs (96 to 126 atoms): 199 to 230 s each on 16 vCPUs (Intel Xeon)."]}